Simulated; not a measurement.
{"property": "binding of a point defect to a dislocation", "host": "Mo", "host_structure": "bcc", "dislocation": "1/2⟨111⟩ screw dislocation", "burgers_vector": "1/2⟨111⟩, 2.71 Å long", "line": "⟨111⟩", "defect": "Al in place of Mo", "series": ["Substitutes for Mo, and its vacancy, at the 1/2⟨111⟩ screw dislocation in Mo, by defect", "Al in place of Mo at the dislocations of Mo, by dislocation", "Substitutional Al at the 1/2⟨111⟩ screw dislocation in bcc elements, by host"], "definition": "The defect's energy in the perfect crystal less that at its best place found at the core, each over the same cell without it, so that a positive value means attraction. The defect is defined by the atoms added and removed, and may take any shape.", "cell": "A periodic cell of 693 atoms, 8.1 Å long along the line, has two straight dislocations of opposite sign. Each lies 24 Å from the nearest other, and the cell was strained to cancel its mean normal stresses across the line, which leaves shear stresses of up to 0.2 GPa. One dislocation takes the defect.", "method": "Plane-wave PAW DFT in our DFT code, at 0 K, with no vibrations or spin–orbit coupling. Every run has a cutoff of 330 eV (the middle of its fade, and below the program's default for many elements) and Gaussian smearing of 0.25 eV. PBEsol relaxed the structures, at its own lattice. The values in r²SCAN and RPBE are single points on those, scaled to each one's own volume. Each supercell's energy follows our DFT code's search for lower electronic states, magnetic ones included. The reference is a perfect supercell of 216 atoms with the same length along the line. Forces are under 0.02 eV/Å, with the atoms over 11 Å across the line from the defect held, on a 1×1×2 k-mesh that is shifted by a quarter step. Half-shifted meshes of 2×2×6 and 3×3×8 in the two cells, run from the same moments with no new search, change PBEsol's binding by +0.14 eV, which is added to each method's value. They also decide between places within 0.08 eV.", "search": "At the core the learned potential PET-MAD made 23 relaxations, from unlike sites and from random leaps. DFT relaxed 4 structures: the lowest of those and some sites picked for their strain or bonding. The perfect crystal was searched likewise, with 1 in DFT.", "known_errors": "This kind of calculation narrowly missed its check against measurements. r²SCAN gave 9 of 13 bindings within a factor of 1.5 (median error 18%), while H in Al, N in Fe, O in Ta and Ag in Al were 36 to 70% too weak. Differences between like cases had 13 of 16 signs right, but a median error of 53%, where 50% was allowed. That covers only the hosts Al, Fe, Ni, Cu, Ag, Ta and W. In a test with embedded-atom potentials, this cell bound a vacancy 0% more strongly in W and 6% more strongly in Fe than a cell over twice as wide. In 5 DFT repeats, a line at least half as long again changed the binding by 0.015 eV (3%) on average. In 11 random cases, a search twice as wide and from another seed changed none by over 0.03 eV (3%). On nine bindings in Al, Cu, Mo and W, eight of them in smaller cells, r²SCAN in VASP differed by 0.012 eV (2%) on average, and by at most 0.035 eV (9%). On 27 in Al, Nb and Ta it differed by 0.029 eV (4%) on average, and most for Fe, whose moments differed too: by 0.12 eV (14%) in Ta, and by 0.23 eV in Nb, where our DFT code found no binding. In 58 tests of r²SCAN, PBEsol and RPBE on small cells, these settings gave forces within 0.5% of those at 600 eV with the default cores.", "binding_energy_eV": {"PBEsol": 0.34, "r²SCAN": 0.38, "RPBE": 0.36}, "agreement": "All find attraction. They span 0.04 eV, or 11% of their mean size.", "by_place": {"about": "PBEsol's binding at each unlike place that it relaxed, on the relaxations' mesh, plus the finer meshes' change of the best place's binding. So the other rows can be 0.1 eV off.", "columns": ["x from the core's middle (Å)", "y", "the clean site's volume (% over the crystal's)", "nearest atoms", "binding (eV)"], "rows": [[0.0, 1.6, 3.3, "12 Mo at 2.64–3.17 Å", 0.34], [0.0, -3.0, 1.6, "12 Mo at 2.65–3.12 Å", 0.16], [0.0, 10.4, -0.2, "14 Mo at 2.69–3.18 Å", 0.13], [-12.9, -11.8, 0.1, "14 Mo at 2.74–3.10 Å", 0.07, "between the dislocations"]]}, "structures_in_PBEsol": {"about": "Of the main states. Atoms are given in Å from the guest, with z along the line, and at the core y normal to {110}. The crystal's nearest neighbours are 2.71 Å apart. A Löwdin charge depends on its basis, and suits only a comparison of the two places.", "clean_core": {"atoms_unlike_the_crystal's_by_common_neighbour_analysis_in_2.71_ang_of_line": {"other": 3}}, "at_the_core": {"ang_from_the_core's_middle": 1.6, "clean_site's_Voronoi_volume_percent_over_the_crystal's": 3.3, "nearest_atoms": "12 Mo at 2.64–3.17 Å", "ang_off_its_site": 0.03, "host_atoms_that_moved_over_0.3_bonds": 0, "Lowdin_charge_e": -0.63, "moment_added_to_the_cell_muB": 0.0, "atoms": ["Al 0.00 0.00 0.00", "Mo -2.61 -0.03 -0.42", "Mo 2.61 -0.04 0.42", "Mo -0.03 -0.02 2.76", "Mo 0.04 -0.02 -2.76", "Mo -1.30 -2.25 -0.94", "Mo 1.31 -2.25 0.93", "Mo -1.30 2.19 1.08", "Mo 1.30 2.19 -1.07", "Mo -1.25 2.16 -1.63", "Mo 1.26 2.16 1.63", "Mo -1.32 -2.27 1.77", "Mo 1.32 -2.27 -1.77", "Mo -2.61 -0.04 2.30", "Mo 2.62 -0.04 -2.30"]}, "in_the_perfect_crystal": {"nearest_atoms": "14 Mo at 2.74–3.09 Å", "ang_off_its_site": 0.0, "host_atoms_that_moved_over_0.3_bonds": 0, "Lowdin_charge_e": -0.62, "moment_added_to_the_cell_muB": 0.0, "atoms": ["Al 0.00 0.00 0.00", "Mo -2.58 0.00 -0.92", "Mo 2.58 0.00 0.92", "Mo 1.29 2.23 -0.92", "Mo -1.29 -2.23 0.92", "Mo 0.00 0.00 -2.74", "Mo 0.00 0.00 2.74", "Mo 1.29 -2.24 -0.92", "Mo -1.29 2.24 0.92", "Mo -1.26 2.18 -1.79", "Mo 1.26 -2.18 1.79", "Mo -1.26 -2.18 -1.79", "Mo 1.26 2.18 1.79", "Mo 2.52 0.00 -1.79", "Mo -2.52 0.00 1.79"]}}, "run_times": ["PBEsol relaxation of the host alone in the dipole's cell, with a search for lower electronic states, in our DFT code (693 atoms): 229 s on one H100.", "a search of a defect's sites and shapes, with the learned potential PET-MAD, 2 runs (216 to 693 atoms): 65 to 77 s each on 16 vCPUs (AMD EPYC).", "PBEsol relaxation of the defect in the dipole's cell, with a search for lower electronic states, in our DFT code, 4 runs (693 atoms): 201 to 225 s each on one H200.", "PBEsol single point of the host alone in the dipole's cell, on a finer mesh, in our DFT code (693 atoms): 78 s on one H200.", "PBEsol single point of the defect in the dipole's cell, on a finer mesh, in our DFT code (693 atoms): 79 s on one H200.", "r²SCAN single point of the defect in the dipole's cell, with a search for lower electronic states, in our DFT code (693 atoms): 330 s on one H200.", "r²SCAN single point of the host alone in the dipole's cell, with a search for lower electronic states, in our DFT code (693 atoms): 332 s on one H200.", "RPBE single point of the defect in the dipole's cell, with a search for lower electronic states, in our DFT code (693 atoms): 176 s on one H200.", "RPBE single point of the host alone in the dipole's cell, with a search for lower electronic states, in our DFT code (693 atoms): 180 s on one H200.", "PBEsol relaxation of the host alone in the perfect supercell, with a search for lower electronic states, in our DFT code (216 atoms): 694 s on 16 vCPUs (AMD EPYC).", "PBEsol relaxation of the defect in the perfect supercell, with a search for lower electronic states, in our DFT code (216 atoms): 710 s on 16 vCPUs (AMD EPYC).", "PBEsol single point of the host alone in the perfect supercell, on a finer mesh, in our DFT code (216 atoms): 24 s on one H100.", "PBEsol single point of the defect in the perfect supercell, on a finer mesh, in our DFT code (216 atoms): 24 s on one H200.", "r²SCAN single point of the defect in the perfect supercell, with a search for lower electronic states, in our DFT code (216 atoms): 1,063 s on 16 vCPUs (AMD EPYC).", "r²SCAN single point of the host alone in the perfect supercell, with a search for lower electronic states, in our DFT code (216 atoms): 1,395 s on 16 vCPUs (AMD EPYC).", "RPBE single point of the defect in the perfect supercell, with a search for lower electronic states, in our DFT code (216 atoms): 709 s on 16 vCPUs (AMD EPYC).", "RPBE single point of the host alone in the perfect supercell, with a search for lower electronic states, in our DFT code (216 atoms): 748 s on 16 vCPUs (AMD EPYC)."]}